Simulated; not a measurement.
{"series": "Selective deposition: each precursor on a layer of PhCOOH [benzoic acid] on bare Mo(110)", "what_changes": "the precursor", "about": "These values are gathered from the members' own records, and the series may have further members that aren't given here. A pair of members is compared in the methods that have both. The methods disagree on it if two put it in opposite orders, each by more than any stated margin, and it's otherwise too close to tell if one is within that margin. Signs are counted likewise. A percentage is null where the mean size is within the margin. Agreement between methods doesn't show that they're right.", "quantities": [{"quantity": "the whole precursor's adsorption energy on the full layer, in eV", "methods_and_checks": ["Plane-wave PAW DFT on slabs in the DFT code. Learned potentials proposed the structures, r²SCAN+rVV10 converged them, and any other method is a single point on those. Energies have no zero-point terms. Each member has the fastest of its searched reactions, by transition-state theory at 250 °C and 10 Pa, so the sort can change along the series. A product can fall back until its by-product leaves, or until a further step uses it up, which is assumed to take a second. An H atom that splits off an arriving molecule on a metal is assumed not to return. The layer is one packing in a small periodic cell, on an ideal slab, and a missing molecule repeats in every cell. A real layer has a range of gaps, and boundaries and dirt, and can spread aside to make room. A co-reactant can also change it, as by hydrolysing a silane's remaining ligands. So these numbers don't say whether a real film grows. No barrier in a layer has been checked against a measurement. Forty cases on layers were searched again, from another seed and with twice the effort. In r²SCAN+rVV10, 76 bound states moved by 0.06 eV on average (5% of the binding), and three were lower by 0.2 to 0.9 eV. 126 reactions' tops moved by 0.15 eV (13% of their mean distance from the gas's level): 12 were lower by 0.2 to 1.3 eV, and 14 higher by 0.2 to 1.0. So the fastest rate at 250 °C moved over a hundredfold on 17 of 75 faces. Both searches share their potentials and their rules for sites, and can miss the same path. These are calculated steps on ideal slabs, and no forecast of whether or where a film grows, even where the methods agree. A rule that we built on such steps called 22 of 50 published cases of selective deposition rightly (44%), where always saying “no selectivity” gets 25."], "members": [{"member": "MoCl₅ [molybdenum pentachloride]", "r²SCAN+rVV10": -2.46, "rev-vdW-DF2": -1.95, "optB88-vdW": -2.14}, {"member": "MoO₂Cl₂ [dichlorodioxomolybdenum]", "rev-vdW-DF2": -1.7, "optB88-vdW": -1.64}]}, {"quantity": "the energy of the fastest reaction's top on the full layer, from the reactants, in eV", "methods_and_checks": ["Plane-wave PAW DFT on slabs in the DFT code. Learned potentials proposed the structures, r²SCAN+rVV10 converged them, and any other method is a single point on those. Energies have no zero-point terms. Each member has the fastest of its searched reactions, by transition-state theory at 250 °C and 10 Pa, so the sort can change along the series. A product can fall back until its by-product leaves, or until a further step uses it up, which is assumed to take a second. An H atom that splits off an arriving molecule on a metal is assumed not to return. The layer is one packing in a small periodic cell, on an ideal slab, and a missing molecule repeats in every cell. A real layer has a range of gaps, and boundaries and dirt, and can spread aside to make room. A co-reactant can also change it, as by hydrolysing a silane's remaining ligands. So these numbers don't say whether a real film grows. No barrier in a layer has been checked against a measurement. Forty cases on layers were searched again, from another seed and with twice the effort. In r²SCAN+rVV10, 76 bound states moved by 0.06 eV on average (5% of the binding), and three were lower by 0.2 to 0.9 eV. 126 reactions' tops moved by 0.15 eV (13% of their mean distance from the gas's level): 12 were lower by 0.2 to 1.3 eV, and 14 higher by 0.2 to 1.0. So the fastest rate at 250 °C moved over a hundredfold on 17 of 75 faces. Both searches share their potentials and their rules for sites, and can miss the same path. These are calculated steps on ideal slabs, and no forecast of whether or where a film grows, even where the methods agree. A rule that we built on such steps called 22 of 50 published cases of selective deposition rightly (44%), where always saying “no selectivity” gets 25."], "members": [{"member": "MoCl₅ [molybdenum pentachloride]", "note": "[C₇H₅O₂]* + MoCl₅ → Cl* + [C₇H₅O₂]MoCl₄*, where the inhibitor's group is in square brackets. Its top is a constrained structure, and no saddle.", "rev-vdW-DF2": -1.5, "optB88-vdW": -1.71}, {"member": "MoO₂Cl₂ [dichlorodioxomolybdenum]", "note": "[C₇H₅O₂]* + MoO₂Cl₂ → Cl* + [C₇H₅O₂]MoO₂Cl*, where the inhibitor's group is in square brackets. Its top is a constrained structure, and no saddle.", "r²SCAN+rVV10": -0.66, "rev-vdW-DF2": -0.5, "optB88-vdW": -0.64}]}, {"quantity": "the whole precursor's adsorption energy on the layer with one molecule missing, in eV", "methods_and_checks": ["Plane-wave PAW DFT on slabs in the DFT code. Learned potentials proposed the structures, r²SCAN+rVV10 converged them, and any other method is a single point on those. Energies have no zero-point terms. Each member has the fastest of its searched reactions, by transition-state theory at 250 °C and 10 Pa, so the sort can change along the series. A product can fall back until its by-product leaves, or until a further step uses it up, which is assumed to take a second. An H atom that splits off an arriving molecule on a metal is assumed not to return. The layer is one packing in a small periodic cell, on an ideal slab, and a missing molecule repeats in every cell. A real layer has a range of gaps, and boundaries and dirt, and can spread aside to make room. A co-reactant can also change it, as by hydrolysing a silane's remaining ligands. So these numbers don't say whether a real film grows. No barrier in a layer has been checked against a measurement. Forty cases on layers were searched again, from another seed and with twice the effort. In r²SCAN+rVV10, 76 bound states moved by 0.06 eV on average (5% of the binding), and three were lower by 0.2 to 0.9 eV. 126 reactions' tops moved by 0.15 eV (13% of their mean distance from the gas's level): 12 were lower by 0.2 to 1.3 eV, and 14 higher by 0.2 to 1.0. So the fastest rate at 250 °C moved over a hundredfold on 17 of 75 faces. Both searches share their potentials and their rules for sites, and can miss the same path. These are calculated steps on ideal slabs, and no forecast of whether or where a film grows, even where the methods agree. A rule that we built on such steps called 22 of 50 published cases of selective deposition rightly (44%), where always saying “no selectivity” gets 25."], "members": [{"member": "MoCl₅ [molybdenum pentachloride]", "r²SCAN+rVV10": -6.78, "rev-vdW-DF2": -6.2, "optB88-vdW": -6.1}, {"member": "MoO₂Cl₂ [dichlorodioxomolybdenum]", "r²SCAN+rVV10": -5.67, "rev-vdW-DF2": -5.09, "optB88-vdW": -5.09}], "agreement": {"margin": 0.1, "all methods": {"on_each_member's_sign": {"agree": 2, "disagree": 0}, "on_each_pair's_order": {"agree": 1, "disagree": 0}}, "rev-vdW-DF2 against r²SCAN+rVV10": {"on_each_member's_sign": {"agree": 2, "disagree": 0}, "on_each_pair's_order": {"agree": 1, "disagree": 0}, "mean_difference": 0.58, "mean_absolute_difference_as_percent_of_the_mean_size": 9.3, "mean_absolute_difference_in_changes_between_members_as_percent_of_their_mean_size": 0.0}, "optB88-vdW against r²SCAN+rVV10": {"on_each_member's_sign": {"agree": 2, "disagree": 0}, "on_each_pair's_order": {"agree": 1, "disagree": 0}, "mean_difference": 0.63, "mean_absolute_difference_as_percent_of_the_mean_size": 10.1, "mean_absolute_difference_in_changes_between_members_as_percent_of_their_mean_size": 9.0}}}]}